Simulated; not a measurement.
{"formula": "CsPo2O6", "space_group": "Fd-3m", "property": "orbital make-up of the electronic states", "method": {"name": "r²SCAN, with Löwdin's projections of the states", "program": "our DFT code", "known_error": "In our tests on 61 crystals, our DFT code and VASP agreed within 0.05 eV on a centre and 1 point on a share nine times in ten, but another choice of orbitals often changes a share by 10 to 60% of itself, and typically moves a centre by 0.1 eV, or by 0.3 for an early metal's d and 0.7 for a metal's p."}, "notes": ["Our DFT code projects the states on free atoms' orbitals, made orthogonal by Löwdin's method, and our own script averages over energy, so counts and shares are approximate.", "A shell's centre is the mean energy of the middle 80% of its filled states, over all its element's atoms, and its marks are the means around their 10% and 90% points. Its count includes its share of the bonds, so a formally empty shell has one too.", "What a shell has below the lowest energy that is counted, as in the 2s bands of N, O and F, is left out, so its count can be short.", "Energies are from the Fermi level, and states are counted down to −12 eV, or −17 for Cs 5p. A shell may have gaps between its marks, so its centre is a mean and needn't be a level. Weight in a distant band can pull a mark far out, and the centre too.", "Densities of states are of both spins, and are converged to about 5%, except beside narrow peaks and in dips. Those at the Fermi level are averaged over about 0.1 eV, so beside a steep edge they take in its tail.", "The empty d shell of Cs isn't projected on, though those of Ca, Sr and Ba are. So the other atoms' figures take in part of that weight, and can read up to about a fifth higher than they would beside one of those three.", "The rest of the states lies in shells that aren't named, such as most elements' outer s, or in no orbital, as between the atoms. Most metals' empty p shells aren't projected on, so their neighbours' counts and shares take in part of that weight.", "These states are calculated without spin–orbit coupling, which would split Cs 5p and Po 6p.", "The remaining notes are on the crystal's structure and ground state.", "Nearly all the compounds of Po from which the hull is built are copies of like elements' compounds, so a missing competing phase is likelier than usual."], "caution": "The crystal's structure or ground state is in some doubt; see the notes after the results.", "structure": {"origin_choice": 2, "cell": {"a": 10.929}, "sites": [["Cs", "8a", 0.125, 0.125, 0.125], ["Po", "16d", 0.5, 0.5, 0.5], ["O", "48f", 0.4301, 0.125, 0.125]], "relaxed_in": "r²SCAN", "starting_structure": "a guess, made by putting other elements into another crystal's structure, with its cell estimated from like compounds, by learned potentials and a fit to DFT's volumes"}, "values": {"filled_shells": {"Cs 5p": {"electrons_per_atom": 6.0, "centre_eV": -7.06, "lower_mark_eV": -7.2, "upper_mark_eV": -6.8}, "Po 6p": {"electrons_per_atom": 1.3, "centre_eV": -5.67, "lower_mark_eV": -7.1, "upper_mark_eV": -3.5}, "O 2p": {"electrons_per_atom": 4.9, "centre_eV": -2.9, "lower_mark_eV": -6.0, "upper_mark_eV": -1.6}}, "states_at_the_fermi_level_per_eV_per_atom": 0.049, "mean_states_per_eV_per_atom_in_ranges_from_the_fermi_level": {"−1.5 to 0 eV": 0.19, "−0.3 to 0 eV": 0.086, "0 to 0.3 eV": 0.043, "0 to 1.5 eV": 0.2}, "shares_at_the_fermi_level_percent": {"O 2p": 68, "Po 6p": 3, "the rest": 28}, "states_at_the_fermi_level_per_eV_per_atom_of_its_element": {"Po 6p": 0.008, "O 2p": 0.05}}, "ground_state": {"method": "r²SCAN", "program": "our DFT code", "energy_above_hull_meV_per_atom": 31, "magnetic_order": "none"}, "notes_on_the_results": {"notes": ["Within 1.5 eV of the Fermi level the density of states, per eV and atom and averaged over about 0.1 eV, is highest (0.98) at −1.45 eV. Within 1.5 eV of the Fermi level it is lowest (0.034) at +0.10 eV.", "The remaining notes are on the crystal's structure and ground state.", "The crystal's relaxation began in space group R-3m with 18 atoms in the primitive cell, and ended within 0.03 Å of the higher symmetry of space group Fd-3m.", "The ground state's bands, in r²SCAN, touch or overlap only slightly, and that functional can close a real gap."]}, "run_times": {"this_property": ["Our DFT code, r²SCAN single point with density of states (18 atoms, 5×5×5 k-mesh, 11×11×11 k-mesh for the density of states): 35 s on 16 vCPUs (Intel Xeon)."]}}